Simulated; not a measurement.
{"formula": "SrSb2B4O12", "space_group": "C2/c", "property": "band gap", "method": {"name": "HSE06, without phonons or spin–orbit coupling, but for the values that name the coupling", "program": "dft", "known_error": "In our tests on crystals other than halides to which it gave 4 to 6 eV, HSE06 missed 14 measured band gaps by 0.4 eV on average, nearly always too narrow, and 28 edges of absorption by as much, either way."}, "notes": ["The change that spin–orbit coupling makes to the gap is from HSE06 made self-consistent with it.", "Coordinates of k are in the reciprocal axes of the conventional cell."], "structure": {"cell": {"a": 6.787, "b": 11.693, "c": 11.272, "beta": 100.93}, "sites": [["Sr", "4e", 0, 0.5351, 0.25], ["Sb", "4c", 0.25, 0.25, 0], ["Sb", "4e", 0, 0.1944, 0.25], ["B", "8f", 0.1222, 0.0248, 0.8916], ["B", "8f", 0.1527, 0.1672, 0.6164], ["O", "8f", 0.0361, 0.2581, 0.576], ["O", "8f", 0.0773, 0.0569, 0.6206], ["O", "8f", 0.1468, 0.325, 0.3387], ["O", "8f", 0.1712, 0.0786, 0.3499], ["O", "8f", 0.2063, 0.1815, 0.1514], ["O", "8f", 0.2201, 0.4063, 0.0626]], "relaxed_in": "r²SCAN", "starting_structure": "a guess, made by putting other elements into another crystal's structure, and relaxing or resizing it with learned potentials"}, "values": {"band_gap_eV": 5.44, "gap_type": "indirect", "valence_top_at": "zone-boundary point k = (0, 1, 0)", "conduction_bottom_at": "Γ", "least_direct_gap_eV": 5.7, "least_direct_gap_at": "Γ", "band_gap_with_spin_orbit_eV": 5.44, "least_direct_gap_with_spin_orbit_eV": 5.7}, "ground_state": {"method": "r²SCAN", "program": "dft", "energy_above_hull_meV_per_atom": 0, "band_gap_eV": 4.29, "band_gap_with_spin_orbit_eV": 4.3, "magnetic_order": "none"}, "run_times": {"this_property": ["HSE06 single point with band energies (38 atoms, 12 k-points, bands at 5 k-points): 37 s on 16 vCPUs (AMD EPYC).", "HSE06 single point (38 atoms, 12 k-points): 20 s on 16 vCPUs (AMD EPYC).", "HSE06+SOC single point (38 atoms, 12 k-points): 85 s on 32 vCPUs (AMD EPYC).", "Together these used 61 vCPU-minutes."]}}